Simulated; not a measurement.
{"film": "amorphous In–Zn oxide (In:Zn = 1:1)", "defect": "one added O", "series": "Added O atoms in amorphous In–Zn oxide (In:Zn = 1:1), from site to site", "method": "Plane-wave PAW DFT in our DFT code, at the one k-point (¼, ¼, ¼) and at the film's own fixed lattice. r²SCAN found the structures, with the middle of a smooth cutoff at 330 eV in the searches and then at 540 eV. HSE06, DD-PBE0 and HISS are single points at those structures, at 510 eV. DD-PBE0 has 1/ε∞ = 0.248 of exact exchange, by the film's calculated ε∞, and HISS is a double range-separated hybrid. An even number of electrons was relaxed without spin, and then tested for a lower magnetic state in r²SCAN, but in the hybrids only at a peroxide's saddles with a narrow gap. \"HSE06, relaxed\" is no single point, but has each structure converged again in HSE06. At each charge DFT relaxed starting structures about the site. Where a first round of those gave a form of the wanted sort, with an even number of electrons, a learned potential proposed more. The lowest form of that sort was taken, which needn't be the lowest in the cell. Where hops were searched, it then settled, step by step, into any lower minimum that it reaches with its charge kept, either over less than 0.2 eV or, if that minimum is no hop away, by a way no higher than its lowest hop. The film wasn't annealed about it. At −2 the added O is an oxide ion like the rest, and is taken to be the one that is left over when all O are matched to the perfect film's sites by the least movement. At 0 two O are bonded, as a peroxide. The first starts lay within about 3.5 Å of the chosen O, and were followed wherever they relaxed to. The charge −1, which has one hole within 4.2 Å of the added O, was searched from their forms. A single hole counts as trapped if two atoms have at least 0.45 of its spin in r²SCAN, by Hirshfeld's moments. r²SCAN tends to spread a hole, and to distort the film too little about it. It may find none where a hybrid would, and the hybrids' single points may bind one too weakly. That, or a missed form, would make the correlation energy U too low. So a hole was also relaxed in HSE06 directly, with the metals pushed back from one O near the defect, and the spin set there. It began from r²SCAN's lowest minimum, or from the form with no hole, and r²SCAN's starts may include its result. In \"HSE06, relaxed\", levels and comparisons between sites take the lower of the two forms, unless that hole went over 4.2 Å away. Where it's over 0.1 eV the lower, those comparisons leave out the other methods' values that involve this charge, as a film's means always do. They leave out those values in every method where HSE06's hole didn't stay at the defect, and r²SCAN's lies over 0.2 eV above one that spread or went elsewhere. A hop moves the defect by over 1.5 Å, or changes which anions are bonded to each other. It keeps its charge all the way, and in r²SCAN has a barrier back of at least 0.15 eV. Ways on which the charge leaves for a band weren't aimed at, and don't count. An oxide ion often moves by pushing on the next, so any O within 3 Å of it may make that move. But where the spare's own place moves no more than 1.5 Å, it's called a rearrangement, and isn't ranked among the ion's hops. A peroxide's paths were searched without spin, so a lower one on which its two holes part would be missed. A hop's barrier is r²SCAN's highest saddle over the start, with no zero-point energy or correction for images. Where it has several, those within 0.1 eV of that one were tested too, and some lower ones, as where its prefactor is large. So was every saddle at which a peroxide's bond is over 1.6 Å long, or shared with a third O, as the hybrids raise those. Its rate adds the waiting time over any of them that lengthens the wait by a quarter or more in some method. An untested one may still be the slowest. A rate is along that one way, and counts no time in any minimum but the start. A hop's end may fall further. A single hop may be undone, so these aren't the activation energies of diffusion. Climbing-image nudged elastic bands (NEBs) ran towards the likeliest neighbouring minima. A saddle was sought at each hump, and any that converged was relaxed down both sides, until saddles, or NEBs with no hump, joined the two ends, or a few rounds had run. The lowest hops found are given, with each sort of end in turn. Rates are from harmonic transition-state theory with quantum modes and no thermal expansion, times Skodje and Truhlar's tunnelling factor for a parabolic barrier. A prefactor is one saddle's rate divided by exp(−barrier/kT), so it includes the zero-point energy, which the barrier leaves out. Every method's rate has r²SCAN's prefactor, in which any other mode within 15 cm⁻¹ of zero counts as 15. The modes are the whole cell's, at the lower cutoff. Structures and charges are r²SCAN's. A way that was still unjoined after a few rounds of NEBs was dropped, unless those put it under every joined hop, in which case more were run. In, Ga and Zn count as bonded to O, F or N within 2.65, 2.35 and 2.5 Å, and to Cl within 0.35 more. Two anions are bonded within 2.1 Å, or 2.3 with Cl. A metal's count of O leaves out an added O₂. Its bond to O is broken or made if it passes that length by 0.15 Å on both sides.", "film's_making": "The film is modelled by 7 cubic, periodic and stoichiometric cells of 162 atoms, with no surface and no hydrogen of their own. A learned potential cooled each from a melt, at 10 K/ps from 1,900 to 700 K, at no pressure. 5 more of this film's cells were dropped for beginning to crystallise. r²SCAN relaxed the cells to zero pressure, though a cube keeps a shear stress of about 1 GPa, and aged them: it put a vacancy (neutral, and +2) or a proton at each O, or a hydride beside each metal atom, relaxed, undid that and relaxed again, and kept any form that was over 0.04 eV lower with no O–O or metal–metal bond. A wider search can still find lower ones. A sputtered or ALD film isn't made so, and its structure may differ.", "known_errors": "At 14 sites of seven such defects in two compositions, r²SCAN's search was repeated with about twice the starts and paths. Two, of F and Cl in an O's place, found lower starts and hadn't ended. Of the others' 14 lowest barriers, eight stayed within 0.05 eV, and six fell, by 3 to 23%, so a lower hop is often missed. Converged again in cells four times as large, in r²SCAN at the lower cutoff, 13 barriers moved by 0.06 eV (root mean square; 4% of their mean), and one of them by about 20%. Another, which moves 26 atoms, didn't converge there. At the same structures, 94 r²SCAN barriers, none of them O₂'s, differed in VASP by 0.05 eV (root mean square; 4% of their mean), and the oxide ion's by 9%. Against the RPA at the same structures, 131 barriers of F, Cl, N₂ and the oxide ion differed by 8% in r²SCAN, 4% in HSE06, 5% in DD-PBE0 and 14% in HISS (root mean squares, over their mean of 1.3 eV). But 31 of a peroxide were on average 5% under the RPA's in r²SCAN, and 28% over it in HSE06, 33% in DD-PBE0 and 55% in HISS. These defects' prefactors weren't tested, and nor was the harmonic approximation.", "lab_check": "We know of no measured barrier or rate that is surely this defect's, so these values are unchecked.", "cell": {"atoms": "In36 Zn36 O90", "side_Å": 12.79, "film's_density_g/cm³": 6.32}, "site": "cell 5, site 97, an O that was chosen at random, apart from its cell's others", "charges": [{"charge": "−2", "start": {"it_is": "an oxide ion", "its_anions": [{"atom": "O", "its_metals_(and_how_many_O_each_has)": "In at 2.17 Å (5 O), In at 2.20 Å (5 O), In at 2.27 Å (6 O), In at 2.36 Å (7 O)", "Bader_charge_e": -1.28}]}, "other_charges'_lowest_forms,_with_electrons_at_the_conduction_edge": {"0": {"away_Å": 5.8, "over_this_start,_with_that_move_but_no_barrier_eV": {"r²SCAN": 1.17, "HSE06": 1.38, "DD-PBE0": 1.98, "HISS": 2.18, "HSE06, relaxed": 1.44}}, "−1": {"away_Å": 0.4, "over_this_start,_with_that_move_but_no_barrier_eV": {"r²SCAN": 0.98, "HSE06": 1.28, "DD-PBE0": 1.58, "HISS": 1.72, "HSE06, relaxed": 1.33}}}, "search": "22 relaxations at neighbouring places, 21 NEBs and 20 saddles, some of which may be the same", "hops": [{"hop": "the spare oxide ion moves on", "the_spare's_place_moves,_whichever_O_takes_it,_by_Å": 3.41, "saddles_on_the_way": 2, "film's_change": {"furthest_move": "O by 3.41 Å", "move_over_0.5_Å": "4 O and 1 In", "bonds_broken": "5 In–O and 2 Zn–O", "bonds_made": "2 In–O and 5 Zn–O"}, "saddle": {"its_unstable_mode_moves_most": "O", "moving_O's_metals": "Zn at 1.93 Å (5 O), Zn at 1.98 Å (5 O), In at 2.02 Å (5 O)", "atoms_within_3.5_Å_of_the_moving_O_xyz": "O 0.00 0.00 0.00; Zn 0.22 -1.81 0.64; Zn 1.63 -0.21 -1.10; In -1.17 0.90 1.38; O 0.24 0.78 -2.38; O 0.68 -1.96 -1.42; O -1.49 -1.16 1.87; In -1.16 -0.76 -2.34; O -1.51 2.37 -0.13; Zn 2.17 1.07 1.55; O 0.54 1.05 2.66; In 0.33 2.66 -1.35; O 3.03 -0.22 0.32; O 1.82 2.54 0.21; O 1.38 -1.87 2.32; O -2.55 -1.98 -1.35", "imaginary_wavenumber_cm⁻¹": 93}, "end": {"it_is": "an oxide ion", "its_anions": [{"atom": "O", "its_metals_(and_how_many_O_each_has)": "Zn at 1.95 Å (5 O), Zn at 1.98 Å (5 O), In at 2.06 Å (5 O), Zn at 2.07 Å (5 O)", "Bader_charge_e": -1.3}]}, "end_over_the_start_eV": {"r²SCAN": 0.79, "HSE06": 0.77, "DD-PBE0": 0.78, "HISS": 0.82, "HSE06, relaxed": 0.77}, "barrier_eV": {"r²SCAN": 1.02, "HSE06": 1.02, "DD-PBE0": 1.03, "HISS": 1.1, "HSE06, relaxed": 1.02}, "barrier's_range_across_methods": {"eV": 0.08, "percent_of_their_mean": 8}, "zero-point_change_eV": -0.03, "rates": {"100 °C": {"prefactor_THz": 5.8, "log10_of_the_rate_per_second": {"r²SCAN": -1.0, "HSE06": -1.0, "DD-PBE0": -1.1, "HISS": -2.1, "HSE06, relaxed": -1.0}, "range_in_decades": 1.1}, "250 °C": {"prefactor_THz": 5.5, "log10_of_the_rate_per_second": {"r²SCAN": 3.0, "HSE06": 2.9, "DD-PBE0": 2.9, "HISS": 2.2, "HSE06, relaxed": 2.9}, "range_in_decades": 0.8}, "400 °C": {"prefactor_THz": 5.4, "log10_of_the_rate_per_second": {"r²SCAN": 5.1, "HSE06": 5.1, "DD-PBE0": 5.0, "HISS": 4.5, "HSE06, relaxed": 5.1}, "range_in_decades": 0.6}}, "notes": ["At the end, in r²SCAN, the highest filled level lies over the conduction edge or within 0.3 eV of it, so in a larger cell the band may take its electrons."]}, {"hop": "the spare oxide ion moves on", "the_spare's_place_moves,_whichever_O_takes_it,_by_Å": 3.56, "saddles_on_the_way": 1, "film's_change": {"furthest_move": "O by 1.58 Å", "move_over_0.5_Å": "10 O, 1 Zn and 1 In", "bonds_broken": "6 In–O and 3 Zn–O", "bonds_made": "4 In–O and 5 Zn–O"}, "saddle": {"its_unstable_mode_moves_most": "O", "moving_O's_metals": "Zn at 1.96 Å (4 O), In at 2.12 Å (6 O), In at 2.18 Å (7 O)", "atoms_within_3.5_Å_of_the_moving_O_xyz": "O 0.00 0.00 0.00; Zn -0.37 -0.35 1.90; In -0.85 -1.81 -0.72; In 0.54 1.66 -1.31; O -1.67 1.18 -1.59; O -0.62 -2.24 1.37; O 2.28 1.50 0.35; In -2.23 1.65 0.39; O 1.20 0.25 -2.75; O -0.52 2.67 1.36; O -2.14 0.44 2.29; O 1.26 -2.87 -0.87; In 2.27 -1.38 -1.91; O 1.03 0.16 3.28; In 2.76 0.39 2.05; O 2.60 -1.63 1.64", "imaginary_wavenumber_cm⁻¹": 71}, "end": {"it_is": "an oxide ion", "its_anions": [{"atom": "O", "its_metals_(and_how_many_O_each_has)": "In at 2.04 Å (5 O), Zn at 2.04 Å (5 O), In at 2.20 Å (6 O), In at 2.29 Å (7 O)", "Bader_charge_e": -1.28}]}, "end_over_the_start_eV": {"r²SCAN": 1.0, "HSE06": 0.94, "DD-PBE0": 0.95, "HISS": 0.96, "HSE06, relaxed": 0.93}, "barrier_eV": {"r²SCAN": 1.16, "HSE06": 1.09, "DD-PBE0": 1.09, "HISS": 1.07, "HSE06, relaxed": 1.07}, "barrier's_range_across_methods": {"eV": 0.09, "percent_of_their_mean": 8}, "zero-point_change_eV": -0.01, "rates": {"100 °C": {"prefactor_THz": 53.0, "log10_of_the_rate_per_second": {"HSE06": -1.0, "DD-PBE0": -1.0, "HISS": -0.8, "HSE06, relaxed": -0.8}, "range_in_decades": 0.3}, "250 °C": {"prefactor_THz": 56.0, "log10_of_the_rate_per_second": {"HSE06": 3.3, "DD-PBE0": 3.2, "HISS": 3.4, "HSE06, relaxed": 3.4}, "range_in_decades": 0.2}, "400 °C": {"prefactor_THz": 58.0, "log10_of_the_rate_per_second": {"HSE06": 5.6, "DD-PBE0": 5.6, "HISS": 5.7, "HSE06, relaxed": 5.7}, "range_in_decades": 0.1}}, "notes": ["At the saddle, in r²SCAN, the highest filled level lies over the conduction edge or within 0.3 eV of it, so in a larger cell the band may take its electrons.", "At the end, in r²SCAN, the highest filled level lies over the conduction edge or within 0.3 eV of it, so in a larger cell the band may take its electrons."]}], "barriers_of_the_other_hops_that_were_found,_in_r²SCAN_at_the_lower_cutoff_eV": [1.21, 1.37, 1.79, 1.98], "notes": ["r²SCAN's search also met a minimum 0.40 eV under the start, with the defect 8.3 Å away and 12 of the atoms moved by over 0.5 Å.", "In r²SCAN, another charge's lowest form lies under the top of every hop that was found, so it may sooner change its charge. Doing so in place may take more."]}, {"charge": "0", "start": {"it_is": "a peroxide ion", "bonds": ["O–O at 1.467 Å"], "its_anions": [{"atom": "O", "its_metals_(and_how_many_O_each_has)": "Zn at 2.16 Å (5 O), In at 2.18 Å (6 O), In at 2.30 Å (6 O)", "Bader_charge_e": -0.71}, {"atom": "O", "its_metals_(and_how_many_O_each_has)": "Zn at 2.16 Å (5 O), In at 2.16 Å (5 O), In at 2.39 Å (6 O)", "Bader_charge_e": -0.71}]}, "other_charges'_lowest_forms,_with_electrons_at_the_conduction_edge": {"−1": {"away_Å": 6.0, "over_this_start,_with_that_move_but_no_barrier_eV": {"r²SCAN": -0.18, "HSE06": -0.1, "DD-PBE0": -0.4, "HISS": -0.46, "HSE06, relaxed": -0.12}}, "−2": {"away_Å": 5.8, "over_this_start,_with_that_move_but_no_barrier_eV": {"r²SCAN": -1.17, "HSE06": -1.38, "DD-PBE0": -1.98, "HISS": -2.18, "HSE06, relaxed": -1.44}}}, "search": "36 relaxations at neighbouring places, 20 NEBs and 23 saddles, some of which may be the same", "hops": [{"hop": "the O–O bond passes to another pair of O", "saddles_on_the_way": 2, "film's_change": {"furthest_move": "O by 2.70 Å", "move_over_0.5_Å": "4 O and 1 In", "bonds_broken": "6 In–O and 5 Zn–O", "bonds_made": "5 In–O and 4 Zn–O"}, "saddle": {"its_unstable_mode_moves_most": "O", "bonds": ["O–O at 1.832 Å", "O–O at 1.989 Å"], "its_anions": [{"atom": "O", "its_metals_(and_how_many_O_each_has)": "Zn at 2.04 Å (5 O), In at 2.28 Å (6 O)", "Bader_charge_e": -0.66}, {"atom": "O", "its_metals_(and_how_many_O_each_has)": "Zn at 2.00 Å (4 O), In at 2.08 Å (5 O), Zn at 2.11 Å (5 O), In at 2.51 Å (6 O)", "Bader_charge_e": -1.01}, {"atom": "O", "its_metals_(and_how_many_O_each_has)": "In at 2.17 Å (6 O), In at 2.20 Å (6 O), In at 2.25 Å (6 O)", "Bader_charge_e": -1.1}], "moving_O's_metals": "Zn at 2.04 Å (5 O), In at 2.28 Å (6 O)", "atoms_within_3.5_Å_of_the_moving_O_xyz": "O 0.00 0.00 0.00; O 0.40 1.77 0.29; O -0.38 -1.91 -0.39; Zn -1.13 -0.25 1.68; In -0.02 0.98 -2.06; Zn 1.50 1.00 1.76; In 1.86 -1.96 -0.19; O 2.70 -0.27 1.03; O -2.04 0.49 -2.03; O 2.00 1.22 -1.79; O -2.93 -0.18 0.66; O 0.40 -0.24 2.99; In -2.48 -1.70 -1.02; O -1.58 1.78 2.52; In -0.93 3.19 1.01", "imaginary_wavenumber_cm⁻¹": 313}, "end": {"it_is": "a peroxide ion", "bonds": ["O–O at 1.493 Å"], "its_anions": [{"atom": "O", "its_metals_(and_how_many_O_each_has)": "Zn at 2.14 Å (5 O), In at 2.23 Å (5 O), In at 2.50 Å (6 O)", "Bader_charge_e": -0.71}, {"atom": "O", "its_metals_(and_how_many_O_each_has)": "Zn at 1.95 Å (4 O), Zn at 2.07 Å (5 O), In at 2.14 Å (6 O)", "Bader_charge_e": -0.74}]}, "end_over_the_start_eV": {"r²SCAN": 0.34, "HSE06": 0.38, "DD-PBE0": 0.38, "HISS": 0.41, "HSE06, relaxed": 0.35}, "barrier_eV": {"r²SCAN": 1.11, "HSE06": 1.48, "DD-PBE0": 1.49, "HISS": 1.79, "HSE06, relaxed": 1.48}, "barrier's_range_across_methods": {"eV": 0.68, "percent_of_their_mean": 46}, "zero-point_change_eV": -0.04, "rates": {"100 °C": {"prefactor_THz": 24.0, "log10_of_the_rate_per_second": {"r²SCAN": -1.7, "HSE06": -6.7, "DD-PBE0": -6.8, "HISS": -10.8, "HSE06, relaxed": -6.6}, "range_in_decades": 9.2}, "250 °C": {"prefactor_THz": 20.0, "log10_of_the_rate_per_second": {"r²SCAN": 2.6, "HSE06": -1.0, "DD-PBE0": -1.1, "HISS": -4.0, "HSE06, relaxed": -0.9}, "range_in_decades": 6.5}, "400 °C": {"prefactor_THz": 18.0, "log10_of_the_rate_per_second": {"r²SCAN": 4.9, "HSE06": 2.2, "DD-PBE0": 2.1, "HISS": -0.2, "HSE06, relaxed": 2.2}, "range_in_decades": 5.1}}}], "barriers_of_the_other_hops_that_were_found,_in_r²SCAN_at_the_lower_cutoff_eV": [1.18, 1.27, 1.57, 1.73, 1.78, 1.8], "notes": ["In r²SCAN, HSE06, DD-PBE0, HISS and relaxed HSE06, another charge's lowest form lies under the top of every hop that was found, so it may sooner change its charge in a film that has free electrons. Doing so in place may take more."]}], "note_on_the_runs": "A run of rough relaxations has up to four, with the time of all and the steps of the longest.", "run_times": ["rough r²SCAN relaxations of a search, in our DFT code, 15 runs (163 atoms): 242 to 1,813 s each on 4 vCPUs (AMD EPYC, Intel Xeon).", "rough r²SCAN bands, with their saddles and descents, in our DFT code, 41 runs (163 atoms): 235 to 2,834 s each on 4 vCPUs (AMD EPYC, Intel Xeon).", "r²SCAN saddle search and single point, in our DFT code, 3 runs (163 atoms): 215 to 292 s each on 8 vCPUs (AMD EPYC).", "single points in HSE06, DD-PBE0, HISS, with the search for lower states, in our DFT code, 5 runs (163 atoms): 36 to 52 s each on one H100.", "HSE06 saddle search and single point, in our DFT code, 3 runs (163 atoms): 29 to 42 s each on one H100.", "r²SCAN relaxation and single point, in our DFT code, 3 runs (163 atoms): 186 to 309 s each on 8 vCPUs (AMD EPYC, Intel Xeon).", "HSE06 relaxation and single point, in our DFT code, 2 runs (163 atoms): 21 to 27 s each on one H100.", "the whole cell's rough r²SCAN force constants, by finite differences, in our DFT code, 4 runs (163 atoms): 173 to 192 s each on one H100.", "the whole cell's rough r²SCAN force constants, by finite differences, in our DFT code (163 atoms): 12,182 s on 4 vCPUs (AMD EPYC).", "single points in HSE06, DD-PBE0, HISS, with the search for lower states, in our DFT code (163 atoms): 2,434 s on 16 vCPUs (Intel Xeon).", "HSE06 relaxation and single point, in our DFT code (163 atoms): 505 s on 16 vCPUs (Intel Xeon)."]}